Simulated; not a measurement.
{"formula": "Y4Se7S", "space_group": "P1", "property": "Seebeck coefficient against doping and temperature", "of": {"carriers": "holes"}, "method": {"name": "Boltzmann equation at a constant relaxation time, on HSE06's bands with spin–orbit coupling, as our own script fitted them to its levels and r²SCAN's", "program": "The DFT code and BoltzTraP2 26.3.1", "known_error": "In our tests on 16 doped crystals with gaps under 1 eV in r²SCAN, it missed 66 measured coefficients by 20 μV/K in the median, and nine in ten by under 70."}, "notes": ["BoltzTraP2 interpolated the bands from 573 k-points that symmetry leaves distinct, and misses further points near the edges by about 19 meV.", "Each mass is that of one parabolic band with as many holes and the same conductivity or Seebeck coefficient. Those are of the holes alone, and count the undoped crystal's own among them.", "While one sign of carrier conducts, the coefficient depends on how the relaxation time changes with energy, and not on its length. The second set of values has scattering in proportion to the density of states, which in doped crystals missed measurements by more, nearly always falling short, and sometimes had the wrong sign.", "The highest power factor is sought among the dopings of 10¹⁷ to 10²¹ per cm³ that give the coefficient the carriers' own sign, and leave the Fermi level within 0.5 eV of the gap.", "Doping only moves the Fermi level in the static crystal's bands, which is crude at 10²¹ per cm³. Phonon drag and polarons are left out, and whether the crystal can be so doped or so heated isn't calculated."], "caution": "Some of these results are doubtful; see the notes after them.", "structure": {"cell": {"a": 4.058, "b": 8.234, "c": 8.212, "alpha": 90.2, "beta": 90.03, "gamma": 89.95}, "sites": [["Y", "1a", 0, 0, 0], ["Y", "1a", 0.048, 0.4998, 0.0102], ["Y", "1a", 0.4837, 0.7602, 0.56], ["Y", "1a", 0.5585, 0.2475, 0.5589], ["Se", "1a", 0.0297, 0.5008, 0.6534], ["Se", "1a", 0.0865, 0.2452, 0.2865], ["Se", "1a", 0.4632, 0.0058, 0.2798], ["Se", "1a", 0.5132, 0.753, 0.9127], ["Se", "1a", 0.5291, 0.2503, 0.9126], ["Se", "1a", 0.578, 0.5081, 0.282], ["Se", "1a", 0.9532, 0.7476, 0.2858], ["S", "1a", 0.0103, 0.0001, 0.6514]], "relaxed_in": "r²SCAN", "starting_structure": "a guess, made by putting other elements into another crystal's structure, and relaxing or resizing it with learned potentials"}, "values": {"seebeck_coefficient_microvolt_per_K": null}, "ground_state": {"method": "r²SCAN", "program": "dft", "energy_above_hull_meV_per_atom": 34, "magnetic_order": "none"}, "notes_on_the_results": {"notes": ["The interpolation misses further points near the edges by about 19 meV, which is more than our check allows. So the figures are only a guide, and aren't counted as this crystal's values.", "The bands are r²SCAN's, corrected by a fit to HSE06's own levels at 38 k-points. Near the edges the fit misses a point that is left out of it by about 5 meV, on average.", "The bands have a gap of 0.42 eV, against a gap of 0.16 eV in r²SCAN with spin–orbit coupling. HSE06 was made self-consistent on a thin k-mesh, which can widen a narrow gap by about 0.05 eV.", "Within 0.3 eV of their top, the valence bands have maxima at the zone-boundary point k = (0.5, 0.5, −0.5) (one valley) and at the zone-boundary point k = (0.5, 0.5, −0.5) (one valley, 0.02 eV lower). Here k is in the reciprocal axes of the conventional cell. Valleys with a barrier of under 15 meV between them count as one.", "The undoped crystal's own electrons and holes change the coefficient by 10 μV/K or more up to 10¹⁸ per cm³ at 600 K and up to 10¹⁹ at 900 K, and the second set's often at heavier doping and lower temperature too. Those values hang on the gap, and on giving electrons and holes the same relaxation time.", "The undoped values hang on the gap, and the coefficient above all on the assumption that electrons and holes have the same relaxation time. At 300, 600 and 900 K the two sets disagree even in its sign, so the bands alone don't settle it. At 300 K they hold only for a perfect crystal, since a real one's defects can outnumber so few carriers.", "The values without an axis are for grains of all orientations side by side. In so low a symmetry the axes are the conductivity's principal ones, which are found anew at each doping and temperature. It can conduct under 5% as well along the third as it does at best, so the coefficient there is of little use, and a few carriers of the other sign can set it.", "The remaining notes are on the crystal's structure and ground state.", "In r²SCAN, a gap as narrow as this crystal's is often half the real one, or less."]}, "run_times": {"this_property": ["r²SCAN+SOC single point with band energies, 10 runs (12 atoms, 64 k-points): from 43 s (bands at 11 k-points) to 2.9 min (bands at 88 k-points) on 16 vCPUs (Intel Xeon), summing to 18 min.", "Gaussian-process model of a hybrid's correction to the bands, 3 runs: 2 s each on 4 vCPUs (Intel Xeon), summing to 6 s.", "HSE06+SOC single point with band energies, 2 runs (12 atoms, 12 k-points, light settings): 6.4 min (bands at 18 k-points) and 7.7 min (bands at 12 k-points) on 16 vCPUs (Intel Xeon).", "BoltzTraP2, band interpolation and Boltzmann transport (12 atoms, 10 bands, 573 irreducible k-points): 6 s on 4 vCPUs (Intel Xeon).", "BoltzTraP2, band interpolation and search for valleys (12 atoms, 10 bands, 573 irreducible k-points): 5 s on 4 vCPUs (Intel Xeon).", "Together these used 8.6 vCPU-hours."]}}